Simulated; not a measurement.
{"title": "N dissolved in Ru, between its sites and at its vacancies", "series": ["Light impurities in Ru, at vacancies", "Light impurities in Ru, between the sites", "N in elemental metals, at vacancies", "N in elemental metals, between the sites"], "method": "Plane-wave PAW DFT in VASP 6.6.1, in a neutral periodic cell of the ideal crystal, of fixed size, with no spin–orbit coupling. The supercells have no spin, though PBEsol tested the guest's main structures for a moment. The learned potentials PET-OMat-S 1.0 and PET-MAD-S 1.6 proposed structures and shaped the optimiser's steps, and give none of the values. r²SCAN relaxed them with quicker settings: a coarse 3×3×2 k-mesh, a smearing of 0.2 eV, a cutoff of 400 eV, and softer PAW datasets, some with fewer semicore shells. Those also gave the guest's force constants, by central differences with the host held still. Its final energies are single points at 500 eV, with the recommended or harder datasets, on a 6×6×5 mesh in the coarse mesh's density (Harris's energy), extrapolated from a smearing of 0.1 eV to none. For those each structure was given any symmetry that it had within 0.1 Å, and stretched to those datasets' lattice, which was relaxed at 800 eV. r²SCAN+rVV10, PBEsol and RPBE gave single points at those structures on the coarse mesh, stretched to each one's own lattice (for r²SCAN+rVV10 only to first order, by the pressure), and take r²SCAN's correction for the mesh and its force constants. Each relaxed its own gases and elements.", "search": "Each potential relaxed the guest from starts all over the crystal and within 2.8 Å of each vacancy, and shook the lowest forms. r²SCAN screened the unlike low ones by single points, and relaxed the likeliest. A lower form can be missed, and the guest meets no other defect or guest. Twenty random cases were searched again, harder and from another seed but with the same potentials. They gave no lower interstitial, and one trap that was 0.04 eV lower. ", "definitions": "A solution energy is that of putting one guest atom in the crystal, in the lowest form found, and is positive where that costs energy. It's static unless it has the zero-point energies, of the guest and the gas alone. At a vacancy the guest may take the empty site or lie beside it, and the removed atom joins the host. A binding energy is that gained when an interstitial guest meets a vacancy that is already there. A solubility is the guests per host atom in equilibrium with 1 bar of each named gas, for an ideal gas and guests that don't meet. Above about −2 it only says how far the guest's activity must fall for the solution to be dilute, and any compound that the guest forms with the host would cap it. Values at a temperature count the guest's own harmonic vibrations and its equivalent places, but not the host's vibrations, expansion, melting or changes of phase, which can be worth a decade or two. A relaxation volume is the defect's swelling of the crystal at a fixed shape: the rise in the cell's pressure times its volume, over the bulk modulus for an even scaling of the perfect crystal. A free crystal's can differ much where the crystal is anisotropic or its atoms shift under pressure, and a small one even in sign. The strain energy is roughly what the even swelling would release, and hasn't been taken off.", "known_errors": "The main method was set against measurements of B, C, N or O in metals, few of which are the metals of chips: 4 heats of solution were off by 35% on average (0.32 eV, at worst 0.76, and 1 too high), and their changes between hosts by 29%, with the right sign in 3 of the 3 large ones; 3 heats of solution under −2 eV were off by 3% on average (0.18 eV, at worst 0.25, and 2 too high), and their changes between hosts by 15%, with the right sign in 2 of the 2 large ones; 3 solubilities were off by 1.6 decades on average (at worst 1.6, and 1 too high). That missed our marks for the heats of solution. Any other quantity here is unchecked. In tests, a still finer mesh moved solution and binding energies by up to 0.07 eV (6%) in eight cases, harder datasets at 600 eV by up to 0.04 eV (1%) in six, and a self-consistent density moved five solution energies by up to 0.03 eV (1%). Seventeen metals' vacancies were within 3% of a second program's. The fine mesh's own correction can be 0.6 eV (20 to 60%), so the other methods, which borrow it, aren't wholly independent. The cell's size wasn't tested. Relaxation volumes come from the coarse mesh, and were up to 12% off for five interstitials, and probably about 20% for copper's vacancy, though one doubtful test gave 50%.", "host": {"name": "Ru", "structure": "hexagonal close-packed", "space_group": "P6_3/mmc (194)", "r²SCAN lattice constants, Å": [2.708, 2.708, 4.268], "r²SCAN bulk modulus, under a uniform stretch with no relaxation, GPa": 339, "supercell": "96 sites, about 11 Å or more from their images"}, "forms": {"as an interstitial": {"solution energy, eV": {"from N₂ gas": {"static": {"r²SCAN": 1.83, "r²SCAN+rVV10": 1.73, "PBEsol": 1.58, "RPBE": 2.11}, "with zero-point energies": {"r²SCAN": 1.84, "r²SCAN+rVV10": 1.75, "PBEsol": 1.6, "RPBE": 2.13}}, "from NH₃, leaving H₂": {"static": {"r²SCAN": 2.82, "r²SCAN+rVV10": 2.73, "PBEsol": 2.81, "RPBE": 2.93}, "with zero-point energies": {"r²SCAN": 2.39, "r²SCAN+rVV10": 2.3, "PBEsol": 2.4, "RPBE": 2.52}}}, "agreement": "r²SCAN, r²SCAN+rVV10, PBEsol and RPBE put the static solution energy from N₂ gas from 1.58 to 2.11 eV, a spread of 29% of r²SCAN's value.", "log₁₀ of the solubility in this form": {"under N₂": {"100 °C": {"r²SCAN": -29.1, "r²SCAN+rVV10": -27.8, "PBEsol": -25.8, "RPBE": -33.0}, "400 °C": {"r²SCAN": -18.1, "r²SCAN+rVV10": -17.4, "PBEsol": -16.3, "RPBE": -20.3}, "800 °C": {"r²SCAN": -13.0, "r²SCAN+rVV10": -12.5, "PBEsol": -11.8, "RPBE": -14.3}}, "under NH₃ and H₂": {"100 °C": {"r²SCAN": -32.4, "r²SCAN+rVV10": -31.1, "PBEsol": -32.4, "RPBE": -34.1}, "400 °C": {"r²SCAN": -17.4, "r²SCAN+rVV10": -16.7, "PBEsol": -17.4, "RPBE": -18.3}, "800 °C": {"r²SCAN": -10.2, "r²SCAN+rVV10": -9.8, "PBEsol": -10.2, "RPBE": -10.8}}}, "r²SCAN's lowest form": {"form": "The guest lies 1.89 Å from the nearest site, which is one of Ru.", "guest's nearest atoms' distances, Å": {"Ru": [2.01, 2.01, 2.01, 2.01, 2.01, 2.01]}, "guest's Bader charge, e": -1.09, "guest's Bader volume, Å³": 6.9, "quanta of the guest's vibrations, meV": [52, 68, 68], "relaxation volume, Å³": 8.1, "strain energy of the fixed cell, eV": 0.05, "atoms around the guest (x y z from it, Å)": "Ru 0.00 1.68 -1.10; Ru -1.46 -0.84 -1.10; Ru 1.46 -0.84 -1.10; Ru -1.46 0.84 1.10; Ru 1.46 0.84 1.10; Ru 0.00 -1.68 1.10; Ru -2.74 1.58 -1.09; Ru 2.74 1.58 -1.09; Ru 0.00 -3.17 -1.09; Ru 0.00 3.17 1.09; Ru 2.74 -1.58 1.09; Ru -2.74 -1.58 1.09"}}, "at a vacancy": {"lone vacancy's formation energy, eV": {"r²SCAN": 2.8, "r²SCAN+rVV10": 2.97, "PBEsol": 3.03, "RPBE": 2.64}, "solution energy, with the making of the vacancy, eV": {"from N₂ gas": {"static": {"r²SCAN": 3.4, "r²SCAN+rVV10": 3.39, "PBEsol": 3.34, "RPBE": 3.57}, "with zero-point energies": {"r²SCAN": 3.41, "r²SCAN+rVV10": 3.41, "PBEsol": 3.36, "RPBE": 3.59}}, "from NH₃, leaving H₂": {"static": {"r²SCAN": 4.39, "r²SCAN+rVV10": 4.39, "PBEsol": 4.57, "RPBE": 4.39}, "with zero-point energies": {"r²SCAN": 3.95, "r²SCAN+rVV10": 3.96, "PBEsol": 4.15, "RPBE": 3.98}}}, "binding energy, eV": {"static": {"r²SCAN": 1.23, "r²SCAN+rVV10": 1.3, "PBEsol": 1.27, "RPBE": 1.17}, "with zero-point energies": {"r²SCAN": 1.24, "r²SCAN+rVV10": 1.31, "PBEsol": 1.28, "RPBE": 1.18}}, "agreement": "r²SCAN, r²SCAN+rVV10, PBEsol and RPBE put the static binding energy from 1.17 to 1.30 eV, a spread of 11% of r²SCAN's value.", "log₁₀ of the vacancies per host atom that would trap half of the guests": {"100 °C": {"r²SCAN": -17.1, "r²SCAN+rVV10": -18.0, "PBEsol": -17.6, "RPBE": -16.3}, "400 °C": {"r²SCAN": -9.6, "r²SCAN+rVV10": -10.2, "PBEsol": -9.9, "RPBE": -9.2}, "800 °C": {"r²SCAN": -6.2, "r²SCAN+rVV10": -6.5, "PBEsol": -6.4, "RPBE": -5.9}}, "log₁₀ of the solubility in this form, with vacancies in equilibrium": {"under N₂": {"100 °C": {"r²SCAN": -49.9, "r²SCAN+rVV10": -49.9, "PBEsol": -49.2, "RPBE": -52.3}, "400 °C": {"r²SCAN": -29.5, "r²SCAN+rVV10": -29.5, "PBEsol": -29.1, "RPBE": -30.8}, "800 °C": {"r²SCAN": -19.9, "r²SCAN+rVV10": -19.9, "PBEsol": -19.7, "RPBE": -20.8}}, "under NH₃ and H₂": {"100 °C": {"r²SCAN": -53.1, "r²SCAN+rVV10": -53.2, "PBEsol": -55.8, "RPBE": -53.4}, "400 °C": {"r²SCAN": -28.7, "r²SCAN+rVV10": -28.7, "PBEsol": -30.2, "RPBE": -28.9}, "800 °C": {"r²SCAN": -17.2, "r²SCAN+rVV10": -17.2, "PBEsol": -18.1, "RPBE": -17.3}}}, "in r²SCAN": {"form": "The guest lies 1.04 Å from the nearest site, which is one of Ru. Site with no atom of its own within 0.7 Å: Ru (1.0 Å from the guest).", "guest's nearest atoms' distances, Å": {"Ru": [1.94, 1.94, 1.94]}, "guest's Bader charge, e": -0.85, "guest's Bader volume, Å³": 9.6, "quanta of the guest's vibrations, meV": [56, 56, 61], "relaxation volume, Å³": 0.1, "strain energy of the fixed cell, eV": 0.0, "atoms around the guest (x y z from it, Å)": "Ru 1.39 -0.80 1.10; Ru -1.39 -0.80 1.10; Ru 0.00 1.60 1.10; Ru 2.73 0.00 -1.06; Ru -2.73 0.00 -1.06; Ru -1.37 2.36 -1.06; Ru 1.37 2.36 -1.06; Ru 1.36 -2.37 -1.06; Ru -1.36 -2.37 -1.06; Ru 0.00 0.00 3.27; Ru 2.72 1.57 1.08; Ru -2.72 1.57 1.08; Ru 0.00 -3.14 1.08"}}}, "run_times": ["a perfect crystal, relaxed in r²SCAN in VASP, 3 runs (2 atoms): 57 to 216 s each on 32 vCPUs (AMD EPYC, Intel Xeon).", "a perfect crystal, relaxed in PBEsol in VASP, 2 runs (2 atoms): 61 to 92 s each on 32 vCPUs (AMD EPYC).", "a perfect crystal, relaxed in RPBE in VASP, 2 runs (2 atoms): 104 to 131 s each on 32 vCPUs (AMD EPYC).", "a perfect crystal, relaxed in r²SCAN+rVV10 in VASP, 2 runs (2 atoms): 146 to 169 s each on 32 vCPUs (AMD EPYC, Intel Xeon).", "a reference gas, relaxed in r²SCAN in VASP, with its vibrations, 3 runs (2 to 4 atoms): 197 to 542 s each on 16 vCPUs (AMD EPYC).", "a reference gas, relaxed in PBEsol in VASP, with its vibrations, 3 runs (2 to 4 atoms): 131 to 211 s each on 16 vCPUs (AMD EPYC).", "a reference gas, relaxed in RPBE in VASP, with its vibrations, 3 runs (2 to 4 atoms): 90 to 210 s each on 16 vCPUs (AMD EPYC).", "a reference gas, relaxed in r²SCAN+rVV10 in VASP, with its vibrations, 3 runs (2 to 4 atoms): 550 to 1,448 s each on 16 vCPUs (AMD EPYC).", "single points in r²SCAN and r²SCAN+rVV10 in VASP, with Bader charges by critic2, and r²SCAN's levels on the fine mesh, 6 runs (95 to 97 atoms): 4,371 to 9,302 s each on 32 vCPUs (AMD EPYC, Intel Xeon).", "a PBEsol single point in VASP, on the coarse mesh, 6 runs (95 to 97 atoms): 1,315 to 2,392 s each on 16 vCPUs (AMD EPYC, Intel Xeon).", "a RPBE single point in VASP, on the coarse mesh, 6 runs (95 to 97 atoms): 2,048 to 3,212 s each on 16 vCPUs (AMD EPYC, Intel Xeon).", "a search for forms and paths with the learned potential PET-OMat-S 1.0, which only proposes structures (97 atoms): 453 s on 8 vCPUs (Intel Xeon).", "a search for forms and paths with the learned potential PET-MAD-S 1.6, which only proposes structures (97 atoms): 1,003 s on 8 vCPUs (AMD EPYC).", "the choice of the next runs, with any further paths from the learned potential PET-OMat-S 1.0, 3 runs: 2 s each on 4 vCPUs (AMD EPYC, Intel Xeon).", "a r²SCAN single point in VASP, to screen a proposed structure, 10 runs (96 to 97 atoms): 823 to 1,285 s each on 16 vCPUs (AMD EPYC, Intel Xeon).", "a r²SCAN relaxation in VASP, with the guest's force constants, 4 runs (96 to 97 atoms): 2,474 to 5,473 s each on 32 vCPUs (AMD EPYC, Intel Xeon).", "a r²SCAN search for a saddle in VASP, with the guest's force constants and a descent to its ends, 2 runs (97 atoms): 6,161 to 8,444 s each on 32 vCPUs (AMD EPYC).", "PBEsol single points in VASP, with and without spin, 3 runs (96 to 97 atoms): 2,739 to 4,228 s each on 16 vCPUs (AMD EPYC, Intel Xeon).", "a search for single sites' forms with the learned potential PET-MAD-S 1.6, which only proposes structures (95 atoms): 190 s on 4 vCPUs (AMD EPYC).", "a search for single sites' forms with the learned potential PET-OMat-S 1.0, which only proposes structures (95 atoms): 109 s on 4 vCPUs (AMD EPYC).", "a r²SCAN relaxation in VASP (95 atoms): 1,667 s on 32 vCPUs (AMD EPYC).", "a search for the guest's forms at a vacancy with the learned potential PET-OMat-S 1.0, which only proposes structures (96 atoms): 136 s on 8 vCPUs (Intel Xeon).", "a search for the guest's forms at a vacancy with the learned potential PET-MAD-S 1.6, which only proposes structures (96 atoms): 191 s on 8 vCPUs (Intel Xeon)."]}